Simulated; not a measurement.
{"formula": "SrCu3Ge", "space_group": "P4/nmm", "property": "Bader charges", "method": {"name": "r²SCAN, with Bader's analysis of the density", "program": "our DFT code", "known_error": "In our tests on over 100 crystals, our DFT code's and VASP's mean charges of an element differed by 0.01 e in the median, and by about 0.3 e at most, in perchlorates, where our DFT code's match a calculation with all the electrons."}, "notes": ["Sites are numbered by element in the order of the structure's list, and are given only where an element's atoms differ by 0.05 e or more.", "A Bader charge is not an oxidation state: in a salt it's usually smaller, and in an alloy it also counts how the atoms share the space.", "Our own script averages the atoms' charges, and gives any maximum of the density on a bond between two like atoms of a non-metal or metalloid to those atoms.", "Electrons between the atoms, as in an electride, count as an atom's unless the density has a maximum there."], "values": {"mean_charges_e": {"Sr": 1.37, "Cu": -0.26, "Ge": -0.58}, "charges_of_unlike_sites_e": {"Cu1": -0.36, "Cu2": -0.22}, "mean_basin_volumes_Å3": {"Sr": 18.1, "Cu": 17.1, "Ge": 20.9}}, "structure": {"origin_choice": 2, "cell": {"a": 5.938, "c": 5.12}, "sites": [["Sr", "2a", 0.75, 0.25, 0], ["Cu", "2c", 0.25, 0.25, 0.2306], ["Cu", "4e", 0, 0, 0.5], ["Ge", "2c", 0.25, 0.25, 0.742]], "relaxed_in": "r²SCAN", "starting_structure": "a guess, made by putting other elements into another crystal's structure, and relaxing or resizing it with learned potentials"}, "ground_state": {"method": "r²SCAN", "program": "our DFT code", "energy_above_hull_meV_per_atom": 94, "magnetic_order": "none"}, "run_times": {"this_property": ["Our DFT code, r²SCAN single point with Bader charges (10 atoms, 490 k-points): 38 s on 4 vCPUs (Intel Xeon)."]}}